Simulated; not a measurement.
{"title": "Ordered monolayers of R–SH (R = dodecyl) on bare β-Ga₂O₃(010), rebuilt into ridges", "method": "Plane-wave PAW DFT in VASP 6.6.1, at 0 K with no vibrations. rev-vdW-DF2 relaxed the structures, and r²SCAN+rVV10, optB88-vdW and BEEF-vdW are single points on those. The three vdW-DFs use VASP's recommended PAW datasets at 500 eV, and r²SCAN+rVV10 harder ones at 600 eV. The single points have real-space projectors, a dipole correction and on a metal a finer mesh of k-points than the relaxations. Smearing is Gaussian, of 0.15 eV on a metal and otherwise 0.03, and energies are extrapolated to none. At each density, rigid molecules with extended chains were packed from random starts, the learned potential PET-MAD-S with D3 relaxed and varied the best of those, and DFT relaxed the lowest few. The free molecule is the lowest of up to four conformers, with its chain extended. A second search on the potential began from the lowest arrangements of the heads and their protons that it had found with ethyl tails. Where a layer seemed to lie too high it had a further start, which was built from a like layer with another tail or on a like face, or came from a longer search on the potential.", "known_errors": "This kind of calculation missed our marks against measured monolayers, each of which was compared at its measured density, or else at the one with the lowest energy per molecule. For 33 layers the change of work function was off by 0.5 to 0.6 eV (69 to 87%, by the functional), mostly too negative, which is about as poor as guessing one value. Only 8 of those were measured from a clean face, and there rev-vdW-DF2 was off by 0.4 eV (56%). The tilts of 22 were off by 23° (109%), mostly too large. The thicknesses of 13 were off by 18%, and the densities of 18 by 19%, both mostly too small. The energies are unchecked. A second, harder search of 55 random layers found a packing over 0.1 eV lower for 3 of them, by up to 0.3 eV (16%). It moved their changes of work function, which depend strongly on the packing, by about 0.14 eV (12%) on average, and by up to 1.6 eV. Finer k-points moved 16 layers' energies by at most 0.02 eV (0.3% on average). The layer is a perfect crystal with at most three molecules in its cell, on a perfect face. So small a cell can space the heads unevenly, which overstates a layer's crowding. A real layer has disordered chains, domains and pinholes, and may rebuild the face, as thiolates do on Cu, Ag and Au by binding adatoms. The search started from the stated form of the head, with acidic protons free to move, so another form may be lower. No barrier to forming the layer, or to its falling apart, was calculated. The energies leave out the entropy that a gas loses on binding, and any solvent, so they don't by themselves say which density forms. ", "face": {"name": "bare β-Ga₂O₃(010), rebuilt into ridges", "made": "The slab was cut from the bulk crystal, with 6 planes, of which the lowest 2 are held. Its back is bare and relaxed. A wide search with a learned potential then found this form, in which a quarter of the top plane's Ga, each with two O, have moved on top of the rest, in rows, so that no Ga on that side has only three O. In rev-vdW-DF2, in our DFT code and a larger cell, it's 0.9 eV per nm² lower than the relaxed cut. It keeps the lattice constants of r²SCAN+rVV10, and was relaxed again in each layer's own cell.", "caveat": "A layer may bind the face as it was cut so much more strongly as to undo this form, which the search didn't try."}, "molecule": {"formula": "C₁₂H₂₆S", "smiles": "SCCCCCCCCCCCC", "R": "dodecyl"}, "equation": "R–SH → RS* + H*", "notation": "* marks what is on the face, and a negative energy is downhill from the clean face and the gas. The H* is on one of the face's anions. A tilt is from the face's normal, and the thickness runs from the clean face's highest atom to each molecule's highest, both other than H, and is averaged over the cell's molecules. The change of work function is that of the vacuum level over the face, against that under the slab. It leaves out band bending.", "layers": [{"molecules_per_nm²": 4.37, "area_per_molecule_Å²": 22.9, "molecules_in_the_cell": 3, "k_points": "2×3", "energy_of_the_equation_per_molecule_eV": {"rev-vdW-DF2": -2.61, "r²SCAN+rVV10": -2.78, "optB88-vdW": -3.06, "BEEF-vdW": -2.22}, "energy_per_area_in_rev-vdW-DF2_eV_per_nm²": -11.4, "change_of_work_function_eV": {"rev-vdW-DF2": -2.14, "r²SCAN+rVV10": -2.15, "optB88-vdW": -2.14, "BEEF-vdW": -2.11}, "tilt_of_each_tail_degrees": [37, 38, 37], "thickness_Å": 13.0, "gauche_bonds_within_the_cell's_tails": 0, "each_molecule's_bonds_to_the_face_Å": ["S–Ga 2.33, S–Ga 2.41", "S–Ga 2.23", "S–Ga 2.31"], "packings_relaxed_with_the_potential": 480, "DFT's_other_packings_above_it_eV_per_molecule": [0.13, 0.13, 0.16, 0.35], "notes_on_the_results": {"doubts": ["One of the face's O has moved by 3.2 Å under the layer, and the values include that change of the face."]}}, {"molecules_per_nm²": 2.91, "area_per_molecule_Å²": 34.4, "molecules_in_the_cell": 2, "k_points": "2×3", "energy_of_the_equation_per_molecule_eV": {"rev-vdW-DF2": -2.78, "r²SCAN+rVV10": -3.0, "optB88-vdW": -3.23, "BEEF-vdW": -2.45}, "energy_per_area_in_rev-vdW-DF2_eV_per_nm²": -8.1, "change_of_work_function_eV": {"rev-vdW-DF2": -1.14, "r²SCAN+rVV10": -1.09, "optB88-vdW": -1.14, "BEEF-vdW": -1.09}, "tilt_of_each_tail_degrees": [58, 58], "thickness_Å": 9.2, "gauche_bonds_within_the_cell's_tails": 0, "each_molecule's_bonds_to_the_face_Å": ["S–Ga 2.23", "S–Ga 2.26"], "packings_relaxed_with_the_potential": 476, "DFT's_other_packings_above_it_eV_per_molecule": [0.07, 0.07]}, {"molecules_per_nm²": 1.46, "area_per_molecule_Å²": 68.7, "molecules_in_the_cell": 1, "k_points": "2×3", "energy_of_the_equation_per_molecule_eV": {"rev-vdW-DF2": -2.77, "r²SCAN+rVV10": -3.09, "optB88-vdW": -3.21, "BEEF-vdW": -2.35}, "energy_per_area_in_rev-vdW-DF2_eV_per_nm²": -4.0, "change_of_work_function_eV": {"rev-vdW-DF2": -0.97, "r²SCAN+rVV10": -0.96, "optB88-vdW": -0.97, "BEEF-vdW": -0.95}, "tilt_of_each_tail_degrees": [73], "thickness_Å": 4.9, "gauche_bonds_within_the_cell's_tails": 0, "each_molecule's_bonds_to_the_face_Å": ["S–Ga 2.26"], "packings_relaxed_with_the_potential": 240, "DFT's_other_packings_above_it_eV_per_molecule": [0.1, 0.15]}], "between_the_densities": {"molecules_per_nm²_with_the_lowest_energy_per_molecule": {"rev-vdW-DF2": 2.91, "r²SCAN+rVV10": 1.46, "optB88-vdW": 2.91, "BEEF-vdW": 2.91}, "one_density_is_within_0.05_eV_of_the_lowest_in_every_method": false, "energy_of_each_added_molecule_eV": {"from 1.46 to 2.91 per nm²": {"rev-vdW-DF2": -2.8, "r²SCAN+rVV10": -2.9, "optB88-vdW": -3.2, "BEEF-vdW": -2.6}, "from 2.91 to 4.37 per nm²": {"rev-vdW-DF2": -2.3, "r²SCAN+rVV10": -2.3, "optB88-vdW": -2.7, "BEEF-vdW": -1.8}}, "note": "An added molecule's energy is a small difference between two layers, which magnifies their errors several times."}, "structure_of_one_layer": {"molecules_per_nm²": 4.37, "cell_Å": [[2.884, 11.854, 0.0], [-5.797, 0.0, 0.0], [0.0, 0.0, 48.0]], "atoms_Å": ["Ga -2.88 7.38 1.37 held", "Ga -0.05 4.48 1.37 held", "Ga 1.46 10.06 1.40 held", "Ga -4.38 1.80 1.40 held", "O -1.26 7.88 1.00 held", "O -1.66 3.98 1.00 held", "O 1.37 8.22 1.04 held", "O -4.30 3.64 1.04 held", "O -4.34 0.07 1.01 held", "O 1.42 11.79 1.01 held", "Ga -1.46 0.98 2.49 held", "Ga -1.47 10.88 2.49 held", "Ga -2.79 4.06 2.47 held", "Ga -0.13 7.80 2.47 held", "O 0.07 2.01 2.72 held", "O -2.99 9.85 2.72 held", "O -2.98 2.07 2.68 held", "O 0.05 9.79 2.68 held", "O 0.10 5.85 2.57 held", "O -3.03 6.01 2.57 held", "Ga -2.93 6.92 4.22", "Ga -0.03 4.88 4.20", "Ga 1.55 9.97 4.21", "Ga -4.48 1.91 4.28", "O -1.32 7.80 4.09", "O -1.68 4.09 4.15", "O 1.30 7.98 4.13", "O -4.25 3.88 4.16", "O -1.43 11.84 4.14", "O -1.49 0.03 4.15", "Ga -1.49 1.02 5.74", "Ga -1.45 10.88 5.74", "Ga -2.85 4.04 5.76", "Ga -0.12 7.83 5.60", "O 0.11 1.91 5.77", "O -3.04 2.06 5.73", "O 0.11 9.82 5.66", "O 0.03 5.93 5.71", "O -2.94 5.97 5.80", "Ga -2.85 6.99 7.34", "Ga 0.08 4.94 7.27", "Ga 1.52 9.99 7.09", "Ga -4.50 1.95 7.35", "O -1.30 7.98 7.21", "O -1.54 4.05 7.29", "O -1.51 11.78 7.35", "Ga -1.75 2.95 8.78", "Ga -3.12 -0.22 8.75", "Ga -2.13 6.43 10.54", "Ga -0.01 8.03 8.59", "O -4.25 3.86 7.20", "O 0.23 6.06 8.79", "O -3.09 6.27 9.01", "O 1.37 7.99 7.13", "O -3.00 9.88 5.70", "O -1.56 0.00 7.33", "O -3.14 1.77 8.76", "O -0.20 1.84 8.68", "O 0.63 9.83 8.74", "O -0.87 7.89 10.30", "S -1.56 4.10 10.81", "C 0.17 3.83 11.39", "C 0.19 2.72 12.44", "C 1.50 2.69 13.23", "C 1.48 1.66 14.36", "C 2.69 1.76 15.28", "C 2.69 0.72 16.41", "C 3.87 0.87 17.37", "C 3.90 -0.19 18.47", "C 5.09 -0.04 19.42", "C 5.16 -1.12 20.50", "C 6.37 -0.98 21.42", "C 6.45 -2.07 22.48", "H 0.50 4.79 11.82", "H 0.81 3.59 10.53", "H 0.03 1.74 11.94", "H -0.65 2.87 13.14", "H 2.34 2.48 12.54", "H 1.69 3.70 13.65", "H 0.56 1.80 14.96", "H 1.41 0.64 13.93", "H 3.62 1.65 14.68", "H 2.73 2.78 15.72", "H 2.70 -0.29 15.97", "H 1.74 0.80 16.97", "H 3.84 1.88 17.83", "H 4.81 0.83 16.80", "H 2.95 -0.15 19.05", "H 3.92 -1.20 18.01", "H 5.05 0.96 19.90", "H 6.03 -0.06 18.83", "H 5.17 -2.12 20.02", "H 4.23 -1.10 21.11", "H 6.35 0.01 21.90", "H 7.29 -0.99 20.80", "H 6.51 -3.07 22.03", "H 5.56 -2.06 23.14", "H 7.34 -1.94 23.13", "S 2.55 7.01 12.38", "C 4.02 7.02 13.51", "C 4.13 5.77 14.37", "C 5.36 5.84 15.28", "C 5.44 4.70 16.29", "C 6.63 4.83 17.24", "C 6.69 3.74 18.31", "C 7.86 3.91 19.27", "C 7.91 2.84 20.36", "C 9.08 3.01 21.33", "C 9.12 1.93 22.41", "C 10.30 2.07 23.38", "C 10.33 0.97 24.44", "H 3.90 7.91 14.15", "H 4.94 7.17 12.93", "H 4.18 4.87 13.73", "H 3.21 5.66 14.99", "H 6.28 5.85 14.66", "H 5.35 6.80 15.83", "H 4.50 4.68 16.89", "H 5.48 3.73 15.76", "H 7.57 4.81 16.64", "H 6.61 5.82 17.72", "H 6.74 2.75 17.83", "H 5.74 3.75 18.88", "H 7.81 4.91 19.74", "H 8.81 3.90 18.70", "H 6.96 2.85 20.92", "H 7.97 1.84 19.89", "H 9.02 4.01 21.81", "H 10.03 3.00 20.77", "H 9.16 0.93 21.93", "H 8.17 1.95 22.99", "H 10.25 3.07 23.87", "H 11.24 2.07 22.80", "H 10.39 -0.02 23.97", "H 9.42 0.99 25.06", "H 11.20 1.08 25.11", "S -4.00 -0.68 10.84", "C -2.40 -0.68 11.77", "C -2.47 -1.58 13.00", "C -1.22 -1.45 13.88", "C -1.22 -2.42 15.06", "C -0.02 -2.27 15.98", "C 0.06 -3.37 17.05", "C 1.28 -3.26 17.96", "C 1.35 -4.37 19.02", "C 2.56 -4.26 19.95", "C 2.59 -5.33 21.03", "C 3.78 -5.19 21.98", "C 3.79 -6.26 23.08", "H -2.18 0.36 12.06", "H -1.59 -1.03 11.11", "H -2.58 -2.63 12.67", "H -3.37 -1.33 13.60", "H -0.32 -1.64 13.25", "H -1.12 -0.41 14.25", "H -2.15 -2.29 15.65", "H -1.27 -3.46 14.67", "H 0.92 -2.28 15.38", "H -0.04 -1.28 16.47", "H 0.06 -4.36 16.55", "H -0.86 -3.35 17.66", "H 1.28 -2.27 18.47", "H 2.21 -3.28 17.35", "H 0.42 -4.35 19.62", "H 1.36 -5.35 18.51", "H 2.56 -3.25 20.42", "H 3.49 -4.31 19.35", "H 2.60 -6.33 20.56", "H 1.65 -5.29 21.62", "H 3.76 -4.19 22.44", "H 4.72 -5.25 21.40", "H 3.80 -7.27 22.65", "H 2.89 -6.18 23.72", "H 4.67 -6.16 23.74", "H 1.24 6.01 9.04", "H -1.14 8.79 10.65", "H -0.59 0.97 8.36"]}, "run_times": ["rev-vdW-DF2 relaxation of a molecule in VASP, with the learned potential PET-MAD-S choosing the steps, 2 runs (39 atoms): 254 to 431 s each on 32 vCPUs (AMD EPYC).", "single points of a molecule in VASP, in rev-vdW-DF2, optB88-vdW, BEEF-vdW (39 atoms): 370 s on 32 vCPUs (AMD EPYC).", "single points of a molecule in VASP, in r²SCAN+rVV10 (39 atoms): 375 s on 32 vCPUs (AMD EPYC).", "search over packings with the learned potential PET-MAD-S and D3, 38 runs (78 to 177 atoms): 419 to 1,983 s each on 32 vCPUs (AMD EPYC, Intel Xeon).", "rev-vdW-DF2 relaxation in VASP, with the learned potential PET-MAD-S choosing the steps, 15 runs (60 to 177 atoms): 563 to 3,224 s each on 32 vCPUs (AMD EPYC, Intel Xeon).", "single points in VASP, in rev-vdW-DF2, optB88-vdW, BEEF-vdW, 4 runs (60 to 177 atoms): 856 to 1,393 s each on 32 vCPUs (AMD EPYC, Intel Xeon).", "single points in VASP, in r²SCAN+rVV10, 4 runs (60 to 177 atoms): 2,200 to 6,267 s each on 32 vCPUs (AMD EPYC, Intel Xeon).", "single points in VASP, in rev-vdW-DF2, with spin, 3 runs (99 to 177 atoms): 754 to 1,417 s each on 32 vCPUs (AMD EPYC, Intel Xeon).", "search over packings with the learned potential PET-MAD-S and D3, 18 runs (69 to 99 atoms): 170 to 673 s each on 16 vCPUs (AMD EPYC, Intel Xeon)."]}